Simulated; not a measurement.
{"material": "amorphous Al₄₆Si₄₅Ti₉ oxide", "family": "silicate, aluminate and oxynitride glasses", "design": {"Al": 46, "Mg": 0, "Sr": 0, "La": 0, "Y": 0, "Sc": 0, "Ta": 0, "Ti": 9, "nitrogen": 0}, "nominal_atomic_percent": {"Al": 16.61, "Si": 16.25, "Ti": 3.25, "O": 63.9}, "method": "One small cell of this glass, which a learned potential quenched from the melt. r²SCAN in the DFT code relaxed the atoms without spin, in a cell whose volume the potential had set, and HSE06 was run on the result. A gap lies between a cell's highest filled and lowest empty levels at Γ, so tail and defect states count. The formation energy is from the elements' crystals and O₂ and N₂ molecules, with no correction. The quench is many orders of magnitude faster than any real melt's, and the glass has no hydrogen or pores, so a deposited film may be denser or lighter. This composition may crystallise or unmix when it is really melted.", "check_against_measurements": "None of these values has been checked against measurements.", "atoms_in_the_cell": {"Al": 14, "O": 53, "Si": 13, "Ti": 3}, "shows_crystalline_order": false, "formation_energy_ev_per_atom": -3.005, "r2scan_gap_ev": 3.069, "hse06_gap_ev": 4.427, "relaxation": {"converged": true, "steps": 7, "energy_change_ev": -0.158, "largest_force_left_ev_per_angstrom": 0.037}, "structure_from_the_learned_potential": {"cubic_cell_side_angstrom": 10.386, "positions_angstrom": {"Al": [[2.091, 4.193, 2.849], [2.545, 4.568, 7.912], [2.028, 0.643, 5.394], [3.596, 1.935, 8.578], [4.468, 10.015, 4.972], [0.815, 9.784, 7.912], [7.855, 6.922, 8.016], [2.45, 9.351, 9.936], [0.842, 2.647, 6.956], [1.285, 9.64, 2.426], [8.664, 10.31, 3.326], [6.413, 6.741, 0.522], [2.778, 8.029, 6.708], [8.62, 6.115, 4.73]], "O": [[4.81, 1.838, 7.354], [0.52, 9.808, 9.723], [1.188, 0.36, 3.793], [3.231, 0.521, 9.486], [5.753, 2.899, 4.304], [2.92, 9.453, 5.644], [1.007, 2.848, 2.597], [1.203, 5.533, 3.725], [9.204, 6.318, 8.971], [4.292, 7.204, 6.945], [3.266, 3.776, 4.025], [1.713, 6.909, 5.935], [9.854, 5.288, 5.597], [3.66, 1.261, 4.771], [6.828, 7.86, 9.561], [6.466, 5.86, 7.877], [7.231, 3.389, 8.838], [2.456, 10.241, 1.282], [5.883, 7.682, 1.814], [2.183, 2.889, 8.231], [5.152, 5.588, 10.331], [9.219, 1.551, 3.575], [5.245, 10.126, 0.973], [9.327, 7.99, 0.511], [7.864, 8.88, 7.701], [4.324, 4.647, 7.809], [2.209, 5.646, 9.177], [7.392, 3.656, 6.244], [0.945, 2.271, 5.189], [7.275, 9.879, 2.482], [2.737, 5.101, 1.54], [9.402, 7.039, 3.488], [9.614, 2.837, 7.564], [5.743, 10.077, 6.098], [2.229, 8.79, 8.203], [5.384, 5.231, 5.515], [9.964, 10.044, 1.85], [8.576, 9.575, 4.902], [4.22, 2.043, 2.306], [1.642, 4.394, 6.426], [10.201, 8.922, 6.845], [3.108, 7.886, 0.233], [4.544, 2.751, 9.901], [8.201, 7.201, 6.137], [0.056, 5.907, 1.273], [1.319, 0.826, 7.045], [7.487, 1.301, 7.259], [7.468, 5.033, 4.055], [4.838, 9.37, 3.468], [8.285, 10.18, 10.009], [5.924, 10.312, 8.747], [7.826, 5.768, 0.698], [1.315, 7.943, 2.592]], "Si": [[5.126, 5.861, 6.955], [7.166, 9.391, 9.124], [6.515, 4.165, 4.987], [5.965, 0.719, 7.293], [4.237, 2.533, 3.865], [0.375, 1.889, 3.704], [8.022, 2.828, 7.475], [1.012, 5.574, 5.462], [0.362, 6.673, 2.715], [5.844, 9.219, 2.241], [8.74, 8.783, 6.248], [9.237, 6.381, 0.224], [9.6, 9.54, 0.325]], "Ti": [[3.974, 0.949, 0.869], [5.611, 4.098, 9.242], [3.225, 6.119, 0.184]]}}, "structure_relaxed_by_dft": {"cubic_cell_side_angstrom": 10.386, "positions_angstrom": {"Al": [[2.108, 4.215, 2.843], [2.566, 4.605, 7.931], [2.011, 0.642, 5.422], [3.557, 1.916, 8.586], [4.445, 10.009, 4.972], [0.819, 9.809, 7.939], [7.906, 6.9, 7.987], [2.448, 9.334, 9.963], [0.844, 2.667, 6.984], [1.262, 9.653, 2.449], [8.631, 10.36, 3.327], [6.462, 6.74, 0.548], [2.722, 8.005, 6.708], [8.63, 6.054, 4.687]], "O": [[4.769, 1.777, 7.37], [0.523, 9.819, 9.743], [1.168, 0.365, 3.818], [3.223, 0.513, 9.521], [5.746, 2.871, 4.321], [2.905, 9.442, 5.655], [1.007, 2.872, 2.643], [1.221, 5.551, 3.715], [9.242, 6.305, 8.964], [4.209, 7.13, 6.926], [3.265, 3.793, 4.049], [1.581, 6.951, 5.94], [9.851, 5.157, 5.518], [3.646, 1.269, 4.813], [6.884, 7.837, 9.574], [6.476, 5.906, 7.82], [7.195, 3.397, 8.803], [2.435, 10.244, 1.307], [5.888, 7.7, 1.814], [2.17, 2.939, 8.279], [5.198, 5.587, 10.34], [9.205, 1.588, 3.623], [5.207, 10.145, 0.983], [9.357, 7.988, 0.521], [7.888, 8.825, 7.662], [4.369, 4.605, 7.811], [2.319, 5.753, 9.147], [7.408, 3.692, 6.223], [0.946, 2.255, 5.228], [7.245, 9.92, 2.469], [2.772, 5.081, 1.519], [9.409, 7.002, 3.47], [9.601, 2.834, 7.574], [5.753, 10.08, 6.057], [2.212, 8.778, 8.219], [5.363, 5.209, 5.493], [9.946, 10.069, 1.859], [8.547, 9.543, 4.864], [4.157, 2.013, 2.358], [1.664, 4.432, 6.436], [10.217, 9.039, 6.801], [3.138, 7.903, 0.284], [4.524, 2.759, 9.903], [8.319, 7.159, 6.116], [0.092, 5.9, 1.244], [1.396, 0.858, 7.113], [7.46, 1.32, 7.22], [7.429, 5.029, 4.007], [4.781, 9.396, 3.446], [8.295, 10.155, 9.977], [5.949, 10.246, 8.695], [7.873, 5.782, 0.731], [1.3, 7.957, 2.577]], "Si": [[5.13, 5.844, 6.934], [7.2, 9.346, 9.086], [6.506, 4.162, 4.962], [5.957, 0.698, 7.276], [4.216, 2.539, 3.902], [0.366, 1.911, 3.738], [8.008, 2.837, 7.452], [0.986, 5.57, 5.451], [0.369, 6.666, 2.687], [5.821, 9.233, 2.248], [8.771, 8.761, 6.205], [9.266, 6.383, 0.212], [9.598, 9.538, 0.338]], "Ti": [[3.936, 0.952, 0.917], [5.594, 4.086, 9.248], [3.284, 6.145, 0.205]]}}, "run_times": ["a learned potential's quench at 7 K/ps in LAMMPS, 4 melts to a run, 4 runs (399 atoms): 3,368 to 3,436 s each on 4 vCPUs (AMD EPYC).", "a learned potential's quench of 6 small cells in LAMMPS (83 atoms): 184 s on 4 vCPUs (AMD EPYC).", "r²SCAN relaxation, 6 runs (78 to 83 atoms): 31 to 78 s each on 16 vCPUs (AMD EPYC, Intel Xeon).", "r²SCAN single point, 6 runs (78 to 83 atoms): 6 to 14 s each on 16 vCPUs (AMD EPYC, Intel Xeon).", "HSE06 single point, 6 runs (78 to 83 atoms): 13 to 36 s each on 16 vCPUs (AMD EPYC, Intel Xeon)."]}